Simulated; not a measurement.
{"material": "Free-standing 2D layers of AgGaP₂S₆", "method": "Plane-wave PAW r²SCAN+rVV10 in VASP.", "aim": "The response of its polar form to a vertical field.", "no_result": "The layer has no stable polar form with a known path of reversal.", "run_times": ["r²SCAN+rVV10 relaxation in VASP, 5 runs (10 atoms): 131 to 1,855 s each on 16 vCPUs (AMD EPYC, Intel Xeon).", "PBEsol relaxation in VASP (10 atoms): 1,838 s on 8 vCPUs (Intel Xeon).", "LDA relaxation in VASP (10 atoms): 1,459 s on 8 vCPUs (AMD EPYC)."]}